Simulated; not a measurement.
{"formula": "VTc2O9", "space_group": "Cmc2_1", "property": "orbital make-up of the electronic states", "method": {"name": "r²SCAN+rVV10, with Löwdin's projections of the states", "program": "our DFT code", "known_error": "In our tests on 61 crystals, our DFT code and VASP agreed within 0.05 eV on a centre and 1 point on a share nine times in ten, but another choice of orbitals often changes a share by 10 to 60% of itself, and typically moves a centre by 0.1 eV, or by 0.3 for an early metal's d and 0.7 for a metal's p."}, "notes": ["Our DFT code projects the states on free atoms' orbitals, made orthogonal by Löwdin's method, and our own script averages over energy, so counts and shares are approximate.", "A shell's centre is the mean energy of the middle 80% of its filled states, over all its element's atoms, and its marks are the means around their 10% and 90% points. Its count includes its share of the bonds, so a formally empty shell has one too.", "What a shell has below the lowest energy that is counted, as in the 2s bands of N, O and F, is left out, so its count can be short.", "Energies are from the valence-band top, and states are counted down to −12 eV. A shell may have gaps between its marks, so its centre is a mean and needn't be a level. Weight in a distant band can pull a mark far out, and the centre too.", "The shares of the highest filled and the lowest empty state are means over any states that are degenerate with them. Those within 0.3 eV can differ, since a flatter band nearby can outweigh that state.", "The rest of the states lies in shells that aren't named, such as most elements' outer s, or in no orbital, as between the atoms. Most metals' empty p shells aren't projected on, so their neighbours' counts and shares take in part of that weight.", "The remaining notes are on the crystal's structure and ground state.", "Without a U, the gap in r²SCAN+rVV10 of a compound with moments on an open d shell can be several times too narrow.", "r²SCAN+rVV10 can choose the wrong magnetic order, or give one to a crystal that really has none."], "values": {"filled_shells": {"V 3d": {"electrons_per_atom": 3.0, "centre_eV": -3.75, "lower_mark_eV": -7.0, "upper_mark_eV": 0.0}, "Tc 4d": {"electrons_per_atom": 4.2, "centre_eV": -6.59, "lower_mark_eV": -7.4, "upper_mark_eV": -5.1}, "O 2p": {"electrons_per_atom": 4.6, "centre_eV": -4.23, "lower_mark_eV": -7.0, "upper_mark_eV": -2.5}}, "shares_within_0.3_eV_of_the_valence_band_top_percent": {"V 3d": 62, "O 2p": 21, "Tc 4d": 15, "the rest": 2}, "shares_within_0.3_eV_of_the_conduction_band_bottom_percent": {"Tc 4d": 43, "O 2p": 37, "V 3d": 17, "the rest": 3}, "shares_of_the_highest_filled_state_percent": {"V 3d": 61, "O 2p": 22, "Tc 4d": 15, "the rest": 2}, "shares_of_the_lowest_empty_state_percent": {"Tc 4d": 44, "O 2p": 36, "V 3d": 16, "the rest": 4}}, "structure": {"cell": {"a": 5.58, "b": 14.423, "c": 8.75}, "sites": [["V", "4a", 0, 0.1169, 0], ["Tc", "4a", 0, 0.2242, 0.4192], ["Tc", "4a", 0, 0.4745, 0.0934], ["O", "4a", 0, 0.0659, 0.8423], ["O", "4a", 0, 0.1295, 0.5309], ["O", "4a", 0, 0.1926, 0.2317], ["O", "4a", 0, 0.3997, 0.242], ["O", "4a", 0, 0.4161, 0.9265], ["O", "8b", 0.2447, 0.212, 0.9634], ["O", "8b", 0.2517, 0.4536, 0.6052]], "relaxed_in": "r²SCAN+rVV10", "starting_structure": "a guess, made by putting other elements into another crystal's structure, and relaxing or resizing it with learned potentials"}, "ground_state": {"method": "r²SCAN+rVV10", "program": "our DFT code", "energy_above_hull_meV_per_atom": 8, "magnetic_order": "antiferromagnetic"}, "run_times": {"this_property": ["Our DFT code, r²SCAN+rVV10 single point with density of states (48 atoms, 48 k-points, 336-point k-mesh for the density of states, spin-polarised): 26 min on 16 vCPUs (Intel Xeon)."]}}